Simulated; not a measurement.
{"formula": "Y3AgO6", "space_group": "P-1", "property": "elastic stiffness", "method": {"name": "r²SCAN, from the stresses under strains of about 1% with the atoms relaxed, at 0 K", "program": "dft", "known_error": "In our tests of r²SCAN on semiconductors and insulators without moments, the bulk modulus was typically 6% from the measured one (167 crystals), and the shear modulus 4%, mostly too high (57)."}, "notes": ["The constants are the independent ones, in Voigt's notation, with x along a and y in the plane of a and b.", "The first three moduli are a polycrystal's, as Hill's means of Reuss's and Voigt's bounds, and they give the sound speeds and the Debye temperature. The hydrostatic bulk modulus is a single crystal's, in the limit of zero pressure. The minimum conductivity is Cahill's estimate of what vibrations alone would carry in the same solid fully disordered, at high temperature, and isn't the crystal's.", "An elastically stable crystal can still have unstable vibrations.", "The remaining notes are on the crystal's structure and ground state.", "In our tests on oxides and fluorides of Cu or Ag that is beyond divalent, the gap in r²SCAN was typically 45 to 65% narrower than HSE06's, which may itself be too wide."], "structure": {"cell": {"a": 3.565, "b": 5.534, "c": 7.016, "alpha": 90.11, "beta": 102.85, "gamma": 91.29}, "sites": [["Ag", "1a", 0, 0, 0], ["Y", "1b", 0, 0, 0.5], ["Y", "2i", 0.3862, 0.4685, 0.2351], ["O", "2i", 0.1296, 0.8002, 0.7879], ["O", "2i", 0.1662, 0.3134, 0.8935], ["O", "2i", 0.4773, 0.7436, 0.4714]], "relaxed_in": "r²SCAN", "starting_structure": "a guess, made by putting other elements into another crystal's structure, and relaxing or resizing it with learned potentials"}, "values": {"bulk_modulus_GPa": 149, "shear_modulus_GPa": 68.1, "young_modulus_GPa": 177, "poisson_ratio": 0.3, "elastically_stable": true, "elastic_constants_GPa": {"C11": 235, "C12": 97.7, "C13": 114, "C22": 327, "C23": 89.2, "C33": 208, "C44": 67.1, "C55": 83.3, "C66": 52.1, "C14": 4.0, "C15": -9.9, "C16": -5.4, "C24": -7.6, "C25": -10.4, "C26": 12.6, "C34": -6.0, "C35": -25.5, "C36": -3.9, "C45": 4.7, "C46": -6.3, "C56": -9.5}, "density_g_per_cm3": 5.79, "hydrostatic_bulk_modulus_GPa": 145, "bulk_modulus_bounds_GPa": [145, 152], "shear_modulus_bounds_GPa": [64.5, 71.8], "universal_anisotropy_index": 0.62, "bulk_over_shear_modulus": 2.19, "young_moduli_along_x_y_z_GPa": [163, 270, 141], "linear_compressibilities_along_x_y_z_per_TPa": [2.13, 1.6, 3.14], "longitudinal_sound_speed_km_per_s": 6.43, "transverse_sound_speed_km_per_s": 3.43, "mean_sound_speed_km_per_s": 3.83, "debye_temperature_K": 479, "minimum_lattice_thermal_conductivity_W_per_m_K": 1.3}, "ground_state": {"method": "r²SCAN", "program": "dft", "energy_above_hull_meV_per_atom": 0, "magnetic_order": "none"}, "run_times": {"this_property": ["r²SCAN relaxation in a fixed cell for the elastic constants, 13 runs (10 atoms, 128 k-points): from 9 s (4 steps) to 16 s (5 steps) on 16 vCPUs (AMD EPYC), summing to 2.7 min."]}}